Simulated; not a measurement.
{"formula": "RaPt2S4", "space_group": "P2_1/m", "property": "effective masses", "method": {"name": "r²SCAN without spin–orbit coupling or phonons, as the bare bands' conductivity masses, averaged over each edge's carriers at 300 K", "program": "The DFT code and BoltzTraP2 26.3.1", "known_error": "In our tests against HSE06 with spin–orbit coupling, r²SCAN's mean masses were 8% off for the electrons of 12 semiconductors and 13% off for the holes of nine, which were mostly too light."}, "notes": ["A carrier's mass is the harmonic mean over directions.", "The distance to the next band is the least at one k-point, among the states within 0.1 eV of the edge.", "Coordinates of k are in the reciprocal axes of the conventional cell.", "The remaining notes are on the crystal's structure and ground state.", "Nearly all the compounds of Ra from which the hull is built are copies of like elements' compounds, so a missing competing phase is likelier than usual.", "The gap in r²SCAN is typically 20 to 30% too narrow, by our tests."], "values": {"electron_mass_mₑ": 1.1, "electron_masses_by_direction_mₑ": {"at 3° from the normal to the bc plane": 0.51, "at 3° from c": 1.7, "along b": 4.2}, "electron_density_of_states_mass_mₑ": 2.2, "effective_density_of_conduction_states_at_300_K_per_cm3": 8.4e+19, "conduction_bottom_at": "near k = (0.46, 0, −0.42)", "distance_to_the_next_conduction_band_eV": 0.4, "hole_mass_mₑ": 1.8, "hole_masses_by_direction_mₑ": {"at 2° from a": 1.3, "along b": 2.0, "at 2° from the normal to the ab plane": 2.3}, "hole_density_of_states_mass_mₑ": 3.1, "effective_density_of_valence_states_at_300_K_per_cm3": 1.4e+20, "valence_top_at": "zone-boundary point k = (0.5, 0, 0)", "distance_to_the_next_valence_band_eV": 0.17}, "structure": {"cell": {"a": 6.939, "b": 6.956, "c": 7.227, "beta": 110.5}, "sites": [["Ra", "2e", 0.2737, 0.25, 0.4901], ["Pt", "2a", 0, 0, 0], ["Pt", "2e", 0.5086, 0.25, 0.0057], ["S", "2e", 0.0123, 0.25, 0.7901], ["S", "2e", 0.7829, 0.25, 0.5098], ["S", "4f", 0.3599, 0.4974, 0.1267]], "relaxed_in": "r²SCAN", "starting_structure": "a guess, made by putting other elements into another crystal's structure, with its cell estimated from like compounds, by learned potentials and a fit to DFT's volumes"}, "ground_state": {"method": "r²SCAN", "program": "dft", "energy_above_hull_meV_per_atom": 0, "magnetic_order": "none"}, "run_times": {"this_property": ["r²SCAN single point with band energies, 6 runs (14 atoms, 36 k-points): from 20 s (bands at 52 k-points) to 79 s (bands at 320 k-points) on 16 vCPUs (Intel Xeon), summing to 5.4 min.", "r²SCAN single point with band energies (14 atoms, 36 k-points, bands at 1 k-point): 25 s on 4 vCPUs (Intel Xeon).", "BoltzTraP2, band interpolation and Boltzmann transport (14 atoms, 6 bands, 813 irreducible k-points): 23 s on 4 vCPUs (Intel Xeon).", "Together these used 90 vCPU-minutes."]}}